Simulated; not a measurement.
{"formula": "LaYRu4P4", "space_group": "P4/mmm", "property": "Bader charges", "method": {"name": "r²SCAN, with Bader's analysis of the density", "program": "our DFT code", "known_error": "In our tests on over 100 crystals, our DFT code's and VASP's mean charges of an element differed by 0.01 e in the median, and by about 0.3 e at most, in perchlorates, where our DFT code's match a calculation with all the electrons."}, "notes": ["Sites are numbered by element in the order of the structure's list, and are given only where an element's atoms differ by 0.05 e or more.", "A Bader charge is not an oxidation state: in a salt it's usually smaller, and in an alloy it also counts how the atoms share the space.", "Our own script averages the atoms' charges, and gives any maximum of the density on a bond between two like atoms of a non-metal or metalloid to those atoms.", "Electrons between the atoms, as in an electride, count as an atom's unless the density has a maximum there."], "values": {"mean_charges_e": {"La": 1.58, "Y": 1.76, "Ru": -0.27, "P": -0.56}, "charges_of_unlike_sites_e": {"P1": -0.5, "P2": -0.62}, "mean_basin_volumes_Å3": {"La": 21.6, "Y": 14.2, "Ru": 16.2, "P": 16.5}}, "structure": {"cell": {"a": 4.028, "c": 10.289}, "sites": [["La", "1a", 0, 0, 0], ["Y", "1d", 0.5, 0.5, 0.5], ["Ru", "4i", 0, 0.5, 0.2688], ["P", "2g", 0, 0, 0.3807], ["P", "2h", 0.5, 0.5, 0.1544]], "relaxed_in": "r²SCAN", "starting_structure": "a guess, made by putting other elements into another crystal's structure, and relaxing or resizing it with learned potentials"}, "ground_state": {"method": "r²SCAN", "program": "our DFT code", "energy_above_hull_meV_per_atom": 0, "magnetic_order": "none"}, "run_times": {"this_property": ["Our DFT code, r²SCAN single point with Bader charges (10 atoms, 576 k-points): 26 s on 4 vCPUs (AMD EPYC)."]}}